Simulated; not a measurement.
{"series": "Adsorption of ZnMe2 on bare oxides", "what_changes": "the oxide", "about": "These values are gathered from the members' own records, and the series may have further members that aren't given here. A pair of members is compared in the methods that have both. The methods disagree on it if two put it in opposite orders, each by more than any stated margin, and it's otherwise too close to tell if one is within that margin. Signs are counted likewise. A percentage is null where the mean size is within the margin. Agreement between methods doesn't show that they're right.", "quantities": [{"quantity": "adsorption energy, in eV", "methods_and_checks": ["Plane-wave PAW DFT, with one adsorbate in a periodic slab's cell. A learned potential proposed the poses, r²SCAN+rVV10 relaxed the best, and the other functionals took its lowest structure, which they relaxed again on metals and left as it was elsewhere, so another form may be lower in them. Each value is for the lowest structure found in which the adsorbate stays whole, counted from the clean slab and the free adsorbate, and is negative for binding. A member that reacted in every start, or in effect in its lowest structure, is missing. Reactions weren't searched for and no barrier was calculated, so a member with no remark on a lower product may be only metastable too. Members can also differ in their cell, as each one's coverage shows, and unlike surfaces in their slab's thickness and in how fully they're ended."], "members": [{"member": "bare α-Al₂O₃(0001)", "note": "0.7 per nm²; C bonded to the surface's Al at 2.22 Å; the search also met a lower product of a reaction, at -2.13 eV in r²SCAN+rVV10; its class is unchecked against measurements", "r²SCAN+rVV10": -0.8, "rev-vdW-DF2": -0.66, "RPBE-D3": -0.66, "HSE06-D3": -0.88, "ωB97M-V": -0.78}, {"member": "bare anatase TiO₂(101)", "note": "0.9 per nm²; Zn partly bonded to the surface's Ti at 3.22 Å; its class is unchecked against measurements", "r²SCAN+rVV10": -0.84, "rev-vdW-DF2": -0.53, "RPBE-D3": -0.59, "HSE06-D3": -0.86, "ωB97M-V": -0.8}, {"member": "bare wurtzite ZnO(10-10)", "note": "0.7 per nm²; Zn bonded to the surface's O at 2.00 Å; the search also met a lower product of a reaction, at -1.46 eV in r²SCAN+rVV10; its class is unchecked against measurements", "r²SCAN+rVV10": -1.41, "rev-vdW-DF2": -1.0, "RPBE-D3": -1.12, "HSE06-D3": -1.41, "ωB97M-V": -1.37}, {"member": "bare β-Ga₂O₃(010)", "note": "0.7 per nm²; Zn bonded to the surface's Ga at 2.41 Å; counted from a metastable form of the clean slab; the search also met a lower product of a reaction, at -3.05 eV in r²SCAN+rVV10; its class is unchecked against measurements", "r²SCAN+rVV10": -2.23, "rev-vdW-DF2": -1.56, "RPBE-D3": -1.28, "HSE06-D3": -2.17, "ωB97M-V": -2.12}, {"member": "bare monoclinic ZrO₂(-111)", "note": "0.8 per nm²; C bonded to the surface's Zr at 2.71 Å; its class is unchecked against measurements", "r²SCAN+rVV10": -1.22, "rev-vdW-DF2": -0.78, "RPBE-D3": -0.64, "HSE06-D3": -1.3, "ωB97M-V": -1.22}, {"member": "bare bixbyite In₂O₃(111)", "note": "0.6 per nm²; Zn bonded to the surface's O at 2.07 Å; the search also met a lower product of a reaction, at -1.98 eV in r²SCAN+rVV10; that product may have a partly filled band, so its energy may depend more than usual on the coverage; its class is unchecked against measurements; its own record has a doubt", "r²SCAN+rVV10": -1.16, "rev-vdW-DF2": -0.79, "RPBE-D3": -0.77, "HSE06-D3": -1.15, "ωB97M-V": -1.13}, {"member": "bare monoclinic HfO₂(-111)", "note": "0.8 per nm²; C bonded to the surface's Hf at 2.63 Å; its class is unchecked against measurements", "r²SCAN+rVV10": -1.27, "rev-vdW-DF2": -0.78, "RPBE-D3": -0.62, "HSE06-D3": -1.3, "ωB97M-V": -1.26}], "agreement": {"margin": 0.05, "all methods": {"on_each_member's_sign": {"agree": 7, "disagree": 0}, "on_each_pair's_order": {"agree": 13, "disagree": 2, "too_close_to_tell": 6}}, "rev-vdW-DF2 against r²SCAN+rVV10": {"on_each_member's_sign": {"agree": 7, "disagree": 0}, "on_each_pair's_order": {"agree": 17, "disagree": 0, "too_close_to_tell": 4}, "mean_difference": 0.404, "mean_absolute_difference_as_percent_of_the_mean_size": 31.7, "mean_absolute_difference_in_changes_between_members_as_percent_of_their_mean_size": 36.5}, "RPBE-D3 against r²SCAN+rVV10": {"on_each_member's_sign": {"agree": 7, "disagree": 0}, "on_each_pair's_order": {"agree": 13, "disagree": 2, "too_close_to_tell": 6}, "mean_difference": 0.464, "mean_absolute_difference_as_percent_of_the_mean_size": 36.4, "mean_absolute_difference_in_changes_between_members_as_percent_of_their_mean_size": 63.5}, "HSE06-D3 against r²SCAN+rVV10": {"on_each_member's_sign": {"agree": 7, "disagree": 0}, "on_each_pair's_order": {"agree": 19, "disagree": 0, "too_close_to_tell": 2}, "mean_difference": -0.02, "mean_absolute_difference_as_percent_of_the_mean_size": 3.1, "mean_absolute_difference_in_changes_between_members_as_percent_of_their_mean_size": 11.4}, "ωB97M-V against r²SCAN+rVV10": {"on_each_member's_sign": {"agree": 7, "disagree": 0}, "on_each_pair's_order": {"agree": 19, "disagree": 0, "too_close_to_tell": 2}, "mean_difference": 0.0357, "mean_absolute_difference_as_percent_of_the_mean_size": 2.8, "mean_absolute_difference_in_changes_between_members_as_percent_of_their_mean_size": 7.4}}}]}